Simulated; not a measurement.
{"material": "I4/m Ba₂CaWO₆(112) on Pnnm RuSb₂(010)", "family": "junctions of semiconductors and insulators", "design": {"substrate": "RuSb2", "film": "Ba2CaWO6", "fit": 1}, "method": "One abrupt interface between two stoichiometric slabs in vacuum, at 0 K, with the film strained to the substrate. Indices are on the axes of each space group's standard setting. Each crystal was relaxed beforehand in r²SCAN+rVV10 in VASP. The learned potential PET-MAD ranked its faces and endings, and with D3 chose the arrangement, and but for magnetic metals and some other magnets set the film's thinning and inner displacements and each slab's far face, which DFT holds as they are. r²SCAN+rVV10 in our DFT code (PAW, 480 eV, dipole correction) relaxed up to 6 Å on each side of the interface, and the same atoms of each slab alone, for up to three pairs of endings. The values are those of the pair with the highest work of separation less the cost of its two cuts, which is the potential's less what the bare slabs gain in DFT. Band edges are those of the unstrained bulk crystals in HSE06, plus any spin–orbit shift from r²SCAN in VASP, lined up by the atoms' potentials in each slab's middle, and followed to the interface along any field there.", "check_against_measurements": {"summary": "The valence offsets were compared with published measurements on 103 pairs, whatever face was measured, and the conduction offsets on 40, many of them derived from measured gaps. They were 0.91 and 0.93 eV off (root mean square). Half of the valence offsets were within 0.38 eV, but 19 missed by over 1 eV, and the worst by 3.9 eV. Sorted afterwards, those with a face that is said to be made neutral by a partly filled plane, or with a warning of a field, did no better than predicting no change, and those with a gap of over 6 eV were about 1.2 eV off. The work and the dipole are unchecked. About a fifth of the library was added after this comparison: most of its magnets, ordered alloys and semimetals, every crystal of over 24 atoms, and those with Pr, Nd or a noble gas.", "properties": {"valence offset": {"bar": "missed, with a mean error in a change of 0.92 eV, against a bar of 0.35 and 1.76 for predicting no change", "least_change_taken_as_resolved": "0.95 eV"}, "conduction offset": {"bar": "missed, with a mean error in a change of 0.70 eV, against a bar of 0.35 and 1.42 for predicting no change", "least_change_taken_as_resolved": "0.95 eV"}}}, "known_limit": "Our DFT code often warns that a k-mesh, which is shifted off Γ, lacks the crystal's symmetry. For 107 bulk crystals with that warning, the HSE06 gaps were within 0.1 eV of VASP's. Its effect on the slabs is untested.", "warnings": ["Nothing tests how far the two crystals would react in time, or whether this interface could be grown. Other faces, endings or oxygen contents can give very different values."], "caution": "Some of these results are doubtful; see the notes after them.", "substrate": {"formula": "RuSb2", "space_group": "Pnnm", "lattice_lengths_A": [5.96, 6.696, 3.201], "face": "(010)", "cells_in_the_ending": 1, "outer_planes_before_relaxing": "Sb, Ru at 0.9 Å, Sb at 1.9 Å", "on_the_relaxed_bare_face": "each element's outermost atom lies at a depth of 0.0 Å for Sb and 1.2 Å for Ru", "hse06_gap_eV": 0.52, "r2scan_rvv10_gap_without_spin_orbit_coupling_eV": 0.17, "spin_orbit_coupling_included": true, "bare_ionisation_energy_eV": 5.35, "bare_electron_affinity_eV": 4.83}, "film": {"formula": "Ba2CaWO6", "space_group": "I4/m", "lattice_lengths_A": [5.925, 5.925, 8.382], "face": "(112)", "cells_in_the_ending": 1, "outer_planes_before_relaxing": "O₂, Ba₂CaWO₂ at 1.4 Å, O₄ at 2.8 Å (the cut goes through a plane of O₄, and leaves it partly filled, with O₂)", "on_the_relaxed_bare_face": "each element's outermost atom lies at a depth of 0.0 Å for O, 1.1 Å for W, 1.4 Å for Ba and 1.4 Å for Ca", "note": "The lattice lengths are the unstrained crystal's, and the bare levels the strained film's.", "hse06_gap_eV": 4.25, "r2scan_rvv10_gap_without_spin_orbit_coupling_eV": 3.27, "spin_orbit_coupling_included": true, "bare_ionisation_energy_eV": 6.58, "bare_electron_affinity_eV": 2.34}, "fit": "2 cells of Ba₂CaWO₆(112) on 5 of RuSb₂(010), with [11-1] along [100], in 95.4 Å² and 245 atoms; the film is strained by +0.6% and −4.5% in the plane and +1.3% along its normal", "values": {"valence_offset_eV": -2.95, "conduction_offset_eV": 0.78, "work_of_separation_J_per_m2": 0.77, "shortest_distance_across_A": 2.04, "interface_dipole_eV": -1.71, "alignment": "straddling (type I), with the lower conduction edge in RuSb₂ and the higher valence edge in RuSb₂"}, "standard_errors": {}, "definitions": {"valence_offset_eV": "The film's valence edge less the substrate's.", "conduction_offset_eV": "The film's conduction edge less the substrate's.", "work_of_separation_J_per_m2": "The energy to part the interface into two relaxed slabs, with the film still strained.", "shortest_distance_across_A": "The shortest distance between an atom of the substrate and one of the film.", "interface_dipole_eV": "How far joining raises the film's levels against the substrate's, from where a common vacuum level puts them."}, "search": ["the learned potential PET-MAD, with D3's dispersion, relaxed 32 placings of 2 pairs of endings, and has a work of separation of 0.94 J/m² for this one", "RuSb₂ ends, before relaxing and in one cell of its face, in Sb, Ru at 0.9 Å, Sb at 1.9 Å", "Ba₂CaWO₆ ends, before relaxing and in one cell of its face, in O₂, Ba₂CaWO₂ at 1.4 Å, O₄ at 2.8 Å (the cut goes through a plane of O₄, and leaves it partly filled, with O₂)"], "other_endings": ["in the same DFT with Ba₂CaWO₆ ending in O₂, Ba₂CaWO₂ at 1.6 Å, O₄ at 3.1 Å (the cut goes through a plane of O₄, and leaves it partly filled, with O₂), which ranks 0.06 J/m² behind: valence offset −3.26 eV, conduction offset +0.46 eV, dipole −1.36 eV and work of separation 0.77 J/m², with a bare ionisation energy of 7.25 eV for Ba₂CaWO₆ and O–Sb nearest across (its joined cell's furthest atom, of O, moved 0.64 Å; less sure, for next to no gap in the joined cell)"], "bonding": "shortest distance across 2.04 Å (O–Sb, the film's atom first); contacts within 1.17 times their covalent radii and 0.7 Å of both atoms' shortest: O–Sb 2.1 per nm² at 2.04–2.09 Å, Ca–Sb 3.1 per nm² at 3.10–3.37 Å, Ba–Sb 2.1 per nm² at 3.52 Å", "structure": {"cell_A": [[0.0, 5.96, 0.0], [-16.006, 0.0, 0.0], [0.0, 0.0, 57.6]], "symbols": "Sb Ru Sb Sb Ru Sb Sb Ru Sb Sb Ru Sb Sb Ru Sb Sb Ru Sb Sb Ru Sb Sb Ru Sb Sb Ru Sb Sb Ru Sb Sb Ru Sb Sb Ru Sb Sb Ru Sb Sb Ru Sb Sb Ru Sb Sb Ru Sb Sb Ru Sb Sb Ru Sb Sb Ru Sb Sb Ru Sb Sb Ru Sb Sb Ru Sb Sb Ru Sb Sb Ru Sb Sb Ru Sb Sb Ru Sb Sb Ru Sb Sb Ru Sb Sb Ru Sb Sb Ru Sb Sb Ru Sb Sb Ru Sb Sb Ru Sb Sb Ru Sb Sb Ru Sb O O O Ba Ba Ca W O O O O O O Ba Ba Ca W O O O O O O Ba Ba Ca W O O O O O O Ba Ba Ca W O O O O O O Ba Ba Ca W O O O O O O Ba Ba Ca W O O O O O O Ba Ba Ca W O O O O O O Ba Ba Ca W O O O O O O Ba Ba Ca W O O O O O O Ba Ba Ca W O O O O O O Ba Ba Ca W O O O O O O Ba Ba Ca W O O O O O O Ba Ba Ca W O O O O O O Ba Ba Ca W O O O", "substrate_atoms": 105, "positions_from_the_learned_potential_A": [[-11.21, 4.1, 6.8], [-12.8, 5.88, 7.93], [-11.2, 1.88, 8.71], [-12.81, 4.86, 10.24], [-11.21, 2.97, 11.15], [-12.8, 1.08, 12.1], [-11.2, 4.06, 13.56], [-12.8, 0.0, 14.5], [-11.2, 1.9, 15.45], [-12.8, 4.87, 16.9], [-11.2, 2.98, 17.85], [-12.8, 1.08, 18.8], [-11.2, 4.06, 20.25], [-12.8, 0.0, 21.2], [-11.2, 1.9, 22.15], [-12.8, 4.87, 23.6], [-11.22, 2.99, 24.56], [-12.78, 1.07, 25.5], [-11.18, 4.09, 26.95], [-12.78, 0.04, 27.9], [-11.11, 1.91, 28.78], [-8.0, 4.1, 6.8], [-9.6, 5.88, 7.93], [-8.0, 1.88, 8.71], [-9.61, 4.86, 10.24], [-8.01, 2.97, 11.15], [-9.6, 1.08, 12.1], [-8.0, 4.06, 13.56], [-9.6, 0.0, 14.5], [-8.0, 1.9, 15.45], [-9.6, 4.87, 16.9], [-8.0, 2.98, 17.85], [-9.6, 1.08, 18.8], [-8.0, 4.06, 20.25], [-9.6, 0.0, 21.2], [-8.0, 1.9, 22.15], [-9.6, 4.87, 23.6], [-8.0, 2.99, 24.56], [-9.6, 1.09, 25.44], [-8.03, 4.09, 26.96], [-9.61, 0.06, 27.75], [-8.1, 1.9, 28.79], [-4.8, 4.1, 6.8], [-6.4, 5.88, 7.93], [-4.8, 1.88, 8.71], [-6.4, 4.86, 10.24], [-4.8, 2.97, 11.15], [-6.4, 1.08, 12.1], [-4.8, 4.06, 13.56], [-6.4, 0.0, 14.5], [-4.8, 1.9, 15.45], [-6.4, 4.87, 16.9], [-4.8, 2.98, 17.85], [-6.4, 1.08, 18.8], [-4.8, 4.06, 20.25], [-6.4, 0.0, 21.2], [-4.8, 1.9, 22.15], [-6.4, 4.87, 23.6], [-4.81, 2.99, 24.58], [-6.43, 1.07, 25.5], [-4.78, 4.25, 26.91], [-6.43, 0.05, 27.9], [-4.81, 1.93, 28.51], [-1.6, 4.1, 6.8], [-3.2, 5.88, 7.93], [-1.6, 1.88, 8.71], [-3.2, 4.86, 10.24], [-1.6, 2.97, 11.15], [-3.2, 1.08, 12.1], [-1.6, 4.06, 13.56], [-3.2, 0.0, 14.5], [-1.6, 1.9, 15.45], [-3.2, 4.87, 16.9], [-1.6, 2.98, 17.85], [-3.2, 1.08, 18.8], [-1.6, 4.06, 20.25], [-3.2, 0.0, 21.2], [-1.6, 1.9, 22.15], [-3.2, 4.87, 23.6], [-1.6, 3.0, 24.55], [-3.19, 1.1, 25.45], [-1.6, 4.12, 26.93], [-3.1, 0.11, 27.81], [-1.6, 2.07, 28.9], [-14.41, 4.1, 6.8], [-16.0, 5.88, 7.93], [-14.4, 1.88, 8.71], [-0.0, 4.86, 10.24], [-14.41, 2.97, 11.15], [0.0, 1.08, 12.1], [-14.41, 4.06, 13.56], [0.0, 0.0, 14.5], [-14.41, 1.9, 15.45], [0.0, 4.87, 16.9], [-14.41, 2.98, 17.85], [0.0, 1.08, 18.8], [-14.41, 4.06, 20.25], [0.0, 0.0, 21.2], [-14.41, 1.9, 22.15], [0.0, 4.87, 23.6], [-14.4, 2.99, 24.58], [-0.01, 1.1, 25.45], [-14.43, 4.24, 26.91], [-0.11, 0.11, 27.81], [-14.41, 1.92, 28.51], [-13.6, 2.16, 50.8], [-13.36, 5.21, 50.8], [-15.46, 0.51, 49.66], [-11.8, 3.65, 49.41], [-15.32, 3.7, 49.46], [-9.56, 0.7, 49.4], [-13.57, 0.7, 49.75], [-11.69, 0.87, 49.4], [-13.75, 2.06, 48.15], [-13.56, 5.27, 48.14], [-9.6, 4.99, 47.99], [-1.35, 2.34, 47.98], [-11.44, 3.48, 46.73], [-15.5, 0.68, 46.61], [-11.68, 0.69, 46.62], [-13.58, 3.66, 46.53], [-9.58, 3.66, 46.55], [-15.73, 3.82, 46.4], [-9.61, 2.3, 45.19], [-9.76, 5.04, 45.22], [-13.57, 2.03, 44.95], [-13.43, 5.26, 44.92], [-15.46, 0.55, 43.72], [-11.6, 3.65, 43.56], [-15.59, 3.67, 43.58], [-1.59, 0.68, 43.57], [-13.59, 0.68, 43.57], [-11.73, 0.79, 43.41], [-13.61, 5.28, 42.19], [-13.77, 2.05, 42.22], [-1.57, 5.01, 41.95], [-1.42, 2.28, 41.92], [-11.46, 3.53, 40.72], [-15.6, 0.67, 40.56], [-11.59, 0.69, 40.58], [-13.59, 3.66, 40.57], [-1.59, 3.66, 40.57], [-15.73, 3.77, 40.41], [-1.61, 2.3, 39.19], [-9.76, 5.03, 39.22], [-13.57, 2.02, 38.95], [-13.43, 5.26, 38.92], [-15.46, 0.55, 37.72], [-11.6, 3.65, 37.56], [-15.59, 3.66, 37.58], [-1.59, 0.68, 37.57], [-13.59, 0.68, 37.57], [-11.73, 0.79, 37.41], [-13.61, 5.28, 36.19], [-13.77, 2.05, 36.22], [-1.57, 5.0, 35.95], [-1.42, 2.28, 35.92], [-11.44, 3.55, 34.64], [-15.56, 0.66, 34.59], [-11.58, 0.67, 34.6], [-13.59, 3.63, 34.65], [-1.57, 3.66, 34.6], [-15.72, 3.78, 34.43], [-1.58, 2.31, 33.13], [-9.7, 5.01, 33.14], [-13.75, 2.03, 33.01], [-13.48, 5.17, 32.93], [-15.43, 0.36, 31.68], [-11.73, 3.61, 31.75], [-15.53, 3.65, 31.73], [-1.58, 0.65, 31.62], [-13.56, 0.61, 31.62], [-11.72, 0.92, 31.87], [-13.2, 5.53, 30.14], [-13.84, 2.21, 30.44], [-5.6, 2.16, 50.8], [-5.36, 5.21, 50.8], [-7.46, 0.51, 49.66], [-3.79, 3.65, 49.41], [-7.32, 3.7, 49.46], [-1.56, 0.7, 49.4], [-5.57, 0.7, 49.75], [-3.68, 0.87, 49.4], [-5.75, 2.06, 48.15], [-5.56, 5.27, 48.14], [-1.6, 4.99, 47.99], [-9.35, 2.34, 47.98], [-3.43, 3.48, 46.73], [-7.49, 0.68, 46.61], [-3.67, 0.69, 46.62], [-5.58, 3.66, 46.53], [-1.58, 3.66, 46.55], [-7.72, 3.82, 46.4], [-1.61, 2.3, 45.19], [-1.76, 5.04, 45.22], [-5.57, 2.03, 44.95], [-5.42, 5.26, 44.92], [-7.45, 0.55, 43.72], [-3.59, 3.65, 43.56], [-7.59, 3.67, 43.58], [-9.59, 0.68, 43.57], [-5.59, 0.68, 43.57], [-3.73, 0.79, 43.41], [-5.61, 5.28, 42.19], [-5.76, 2.05, 42.22], [-9.57, 5.01, 41.95], [-9.42, 2.28, 41.92], [-3.45, 3.53, 40.72], [-7.59, 0.67, 40.56], [-3.59, 0.69, 40.58], [-5.59, 3.66, 40.57], [-9.59, 3.66, 40.57], [-7.73, 3.77, 40.41], [-9.61, 2.3, 39.19], [-1.76, 5.03, 39.22], [-5.57, 2.02, 38.95], [-5.42, 5.26, 38.92], [-7.45, 0.55, 37.72], [-3.59, 3.65, 37.56], [-7.59, 3.66, 37.58], [-9.59, 0.68, 37.57], [-5.59, 0.68, 37.57], [-3.73, 0.79, 37.41], [-5.61, 5.28, 36.19], [-5.76, 2.05, 36.22], [-9.57, 5.0, 35.95], [-9.42, 2.28, 35.92], [-3.43, 3.55, 34.65], [-7.58, 0.66, 34.6], [-3.6, 0.67, 34.6], [-5.58, 3.63, 34.64], [-9.57, 3.65, 34.56], [-7.71, 3.78, 34.44], [-9.57, 2.34, 33.15], [-1.7, 5.01, 33.19], [-5.44, 2.01, 33.0], [-5.56, 5.15, 32.91], [-7.45, 0.8, 31.93], [-3.63, 3.64, 31.74], [-7.43, 3.62, 31.74], [-9.59, 0.7, 31.55], [-5.59, 0.6, 31.6], [-3.72, 0.42, 31.58], [-5.97, 5.53, 30.12], [-5.39, 2.23, 30.44]], "relaxed_positions_A": [[-11.21, 4.1, 6.8], [-12.8, 5.88, 7.93], [-11.2, 1.88, 8.71], [-12.81, 4.86, 10.24], [-11.21, 2.97, 11.15], [-12.8, 1.08, 12.1], [-11.2, 4.06, 13.56], [-12.8, 0.0, 14.5], [-11.2, 1.9, 15.45], [-12.8, 4.87, 16.9], [-11.2, 2.98, 17.85], [-12.8, 1.08, 18.8], [-11.2, 4.06, 20.25], [-12.8, 0.0, 21.2], [-11.2, 1.9, 22.15], [-12.8, 4.87, 23.6], [-11.18, 2.99, 24.54], [-12.76, 1.1, 25.48], [-11.14, 4.07, 26.92], [-12.5, 0.08, 27.8], [-11.07, 1.94, 28.84], [-8.0, 4.1, 6.8], [-9.6, 5.88, 7.93], [-8.0, 1.88, 8.71], [-9.61, 4.86, 10.24], [-8.01, 2.97, 11.15], [-9.6, 1.08, 12.1], [-8.0, 4.06, 13.56], [-9.6, 0.0, 14.5], [-8.0, 1.9, 15.45], [-9.6, 4.87, 16.9], [-8.0, 2.98, 17.85], [-9.6, 1.08, 18.8], [-8.0, 4.06, 20.25], [-9.6, 0.0, 21.2], [-8.0, 1.9, 22.15], [-9.6, 4.87, 23.6], [-7.99, 2.99, 24.54], [-9.59, 1.1, 25.45], [-8.0, 4.09, 26.93], [-9.52, 0.05, 27.75], [-8.06, 1.91, 28.85], [-4.8, 4.1, 6.8], [-6.4, 5.88, 7.93], [-4.8, 1.88, 8.71], [-6.4, 4.86, 10.24], [-4.8, 2.97, 11.15], [-6.4, 1.08, 12.1], [-4.8, 4.06, 13.56], [-6.4, 0.0, 14.5], [-4.8, 1.9, 15.45], [-6.4, 4.87, 16.9], [-4.8, 2.98, 17.85], [-6.4, 1.08, 18.8], [-4.8, 4.06, 20.25], [-6.4, 0.0, 21.2], [-4.8, 1.9, 22.15], [-6.4, 4.87, 23.6], [-4.81, 2.99, 24.58], [-6.44, 1.09, 25.48], [-4.82, 4.24, 26.88], [-6.43, 0.08, 27.84], [-4.87, 1.94, 28.54], [-1.6, 4.1, 6.8], [-3.2, 5.88, 7.93], [-1.6, 1.88, 8.71], [-3.2, 4.86, 10.24], [-1.6, 2.97, 11.15], [-3.2, 1.08, 12.1], [-1.6, 4.06, 13.56], [-3.2, 0.0, 14.5], [-1.6, 1.9, 15.45], [-3.2, 4.87, 16.9], [-1.6, 2.98, 17.85], [-3.2, 1.08, 18.8], [-1.6, 4.06, 20.25], [-3.2, 0.0, 21.2], [-1.6, 1.9, 22.15], [-3.2, 4.87, 23.6], [-1.62, 2.99, 24.55], [-3.2, 1.1, 25.45], [-1.64, 4.13, 26.91], [-3.23, 0.12, 27.8], [-1.71, 2.07, 28.95], [-14.41, 4.1, 6.8], [-16.0, 5.88, 7.93], [-14.4, 1.88, 8.71], [-0.0, 4.86, 10.24], [-14.41, 2.97, 11.15], [0.0, 1.08, 12.1], [-14.41, 4.06, 13.56], [0.0, 0.0, 14.5], [-14.41, 1.9, 15.45], [0.0, 4.87, 16.9], [-14.41, 2.98, 17.85], [0.0, 1.08, 18.8], [-14.41, 4.06, 20.25], [0.0, 0.0, 21.2], [-14.41, 1.9, 22.15], [0.0, 4.87, 23.6], [-14.42, 3.01, 24.61], [-0.03, 1.1, 25.49], [-14.43, 4.32, 27.04], [-0.38, 0.16, 27.84], [-14.38, 1.73, 28.45], [-13.58, 2.22, 50.92], [-13.34, 5.26, 50.92], [-15.44, 0.56, 49.78], [-11.78, 3.7, 49.53], [-15.3, 3.75, 49.58], [-9.54, 0.75, 49.52], [-13.55, 0.75, 49.87], [-11.66, 0.92, 49.52], [-13.73, 2.11, 48.27], [-13.54, 5.32, 48.26], [-9.58, 5.04, 48.11], [-1.32, 2.39, 48.1], [-11.41, 3.54, 46.85], [-15.47, 0.73, 46.73], [-11.65, 0.74, 46.74], [-13.56, 3.71, 46.65], [-9.56, 3.72, 46.67], [-15.7, 3.87, 46.52], [-9.59, 2.36, 45.31], [-9.74, 5.09, 45.34], [-13.55, 2.08, 45.07], [-13.4, 5.31, 45.04], [-15.44, 0.6, 43.84], [-11.57, 3.71, 43.68], [-15.57, 3.72, 43.7], [-1.57, 0.73, 43.69], [-13.57, 0.73, 43.69], [-11.71, 0.84, 43.53], [-13.59, 5.33, 42.31], [-13.74, 2.11, 42.34], [-1.54, 5.06, 42.07], [-1.4, 2.33, 42.04], [-11.43, 3.58, 40.84], [-15.58, 0.72, 40.68], [-11.57, 0.74, 40.7], [-13.57, 3.71, 40.69], [-1.57, 3.71, 40.69], [-15.71, 3.82, 40.53], [-1.59, 2.35, 39.31], [-9.74, 5.08, 39.34], [-13.55, 2.08, 39.07], [-13.4, 5.31, 39.04], [-15.44, 0.6, 37.84], [-11.57, 3.7, 37.68], [-15.57, 3.72, 37.7], [-1.57, 0.73, 37.69], [-13.57, 0.73, 37.69], [-11.71, 0.84, 37.53], [-13.59, 5.33, 36.31], [-13.74, 2.1, 36.34], [-1.54, 5.06, 36.07], [-1.4, 2.33, 36.04], [-11.43, 3.58, 34.82], [-15.54, 0.71, 34.67], [-11.57, 0.72, 34.68], [-13.58, 3.68, 34.74], [-1.55, 3.71, 34.7], [-15.71, 3.85, 34.55], [-1.58, 2.35, 33.27], [-9.71, 5.05, 33.26], [-13.7, 2.15, 33.08], [-13.43, 5.31, 33.18], [-15.44, 0.42, 31.96], [-11.75, 3.65, 31.84], [-15.48, 3.69, 31.78], [-1.55, 0.7, 31.73], [-13.57, 0.63, 31.72], [-11.72, 0.94, 31.92], [-13.37, 5.32, 30.45], [-13.89, 2.09, 30.45], [-5.58, 2.22, 50.92], [-5.34, 5.26, 50.92], [-7.43, 0.56, 49.78], [-3.77, 3.7, 49.53], [-7.3, 3.75, 49.58], [-1.53, 0.75, 49.52], [-5.54, 0.75, 49.87], [-3.66, 0.92, 49.52], [-5.72, 2.11, 48.27], [-5.54, 5.32, 48.26], [-1.57, 5.04, 48.11], [-9.33, 2.39, 48.1], [-3.41, 3.54, 46.85], [-7.47, 0.73, 46.73], [-3.65, 0.74, 46.74], [-5.56, 3.71, 46.65], [-1.56, 3.72, 46.67], [-7.7, 3.87, 46.52], [-1.59, 2.36, 45.31], [-1.74, 5.09, 45.34], [-5.55, 2.08, 45.07], [-5.4, 5.31, 45.04], [-7.43, 0.6, 43.84], [-3.57, 3.71, 43.68], [-7.57, 3.72, 43.7], [-9.57, 0.73, 43.69], [-5.57, 0.73, 43.69], [-3.7, 0.84, 43.53], [-5.59, 5.33, 42.31], [-5.74, 2.11, 42.34], [-9.55, 5.06, 42.07], [-9.4, 2.33, 42.04], [-3.43, 3.58, 40.84], [-7.57, 0.72, 40.68], [-3.57, 0.74, 40.7], [-5.57, 3.71, 40.69], [-9.57, 3.71, 40.69], [-7.71, 3.82, 40.53], [-9.59, 2.35, 39.31], [-1.74, 5.08, 39.34], [-5.55, 2.08, 39.07], [-5.4, 5.31, 39.04], [-7.43, 0.6, 37.84], [-3.57, 3.7, 37.68], [-7.57, 3.72, 37.7], [-9.57, 0.73, 37.69], [-5.57, 0.73, 37.69], [-3.7, 0.84, 37.53], [-5.59, 5.33, 36.31], [-5.74, 2.1, 36.34], [-9.55, 5.06, 36.07], [-9.4, 2.33, 36.04], [-3.43, 3.58, 34.84], [-7.57, 0.71, 34.68], [-3.58, 0.73, 34.68], [-5.57, 3.68, 34.75], [-9.56, 3.7, 34.68], [-7.7, 3.84, 34.56], [-9.56, 2.37, 33.27], [-1.73, 5.04, 33.31], [-5.47, 2.12, 33.1], [-5.53, 5.26, 33.09], [-7.43, 0.82, 32.01], [-3.64, 3.69, 31.84], [-7.41, 3.68, 31.82], [-9.58, 0.76, 31.62], [-5.57, 0.64, 31.72], [-3.69, 0.56, 31.78], [-5.83, 5.45, 30.34], [-5.38, 2.23, 30.5]], "largest_force_eV_per_A": 0.049}, "notes_on_the_results": {"warnings": ["In the slab of Ba₂CaWO₆, the elements' potentials have shifted from the bulk's by amounts that differ by 0.27 eV, and their mean places its edges.", "Ba₂CaWO₆'s bare levels, and so the dipole, are those of its partly filled plane, and may be far from a real surface's. So may the line-up, where the crystals hardly bond.", "The joined cell has next to no gap in r²SCAN, so the offsets depend on how the states there are filled."]}, "run_times": ["structure search with the learned potential PET-MAD and D3 (245 atoms): 586 s on 16 vCPUs (AMD EPYC).", "r²SCAN+rVV10 potentials and edges of a bulk crystal in our DFT code, 2 runs (6 to 10 atoms): 5 to 16 s each on 16 vCPUs (AMD EPYC, Intel Xeon).", "HSE06 band edges of a bulk crystal in our DFT code, 2 runs (6 to 10 atoms): 11 to 38 s each on 16 vCPUs (AMD EPYC, Intel Xeon).", "r²SCAN+rVV10 relaxation of a slab in our DFT code, 6 runs (105 to 245 atoms): 315 to 5,600 s each on 16 vCPUs (Intel Xeon).", "r²SCAN+rVV10 single point of a slab in our DFT code, 5 runs (105 to 245 atoms): 166 to 2,260 s each on 16 vCPUs (Intel Xeon).", "r²SCAN+rVV10 single point of a slab in our DFT code, with no result as it stopped with an error: 1,070 s on 16 vCPUs (Intel Xeon)."]}